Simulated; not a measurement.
{"material": "P-4m2 Ga₂AsP(100) [zincblende (110)] on C2/m Ga₂O₃(100)", "family": "junctions of semiconductors and insulators", "design": {"substrate": "Ga2O3", "film": "Ga2AsP", "fit": 1}, "method": "One abrupt interface between two stoichiometric slabs in vacuum, at 0 K, with the film strained to the substrate. Indices are on the axes of each space group's standard setting. Each crystal was relaxed beforehand in r²SCAN+rVV10 in VASP. The learned potential PET-MAD ranked its faces and endings, and with D3 chose the arrangement, and but for magnetic metals and some other magnets set the film's thinning and inner displacements and each slab's far face, which DFT holds as they are. r²SCAN+rVV10 in our DFT code (PAW, 480 eV, dipole correction) relaxed up to 6 Å on each side of the interface, and the same atoms of each slab alone, for up to three pairs of endings. The values are those of the pair with the highest work of separation less the cost of its two cuts, which is the potential's less what the bare slabs gain in DFT. Band edges are those of the unstrained bulk crystals in HSE06, plus any spin–orbit shift from r²SCAN in VASP, lined up by the atoms' potentials in each slab's middle, and followed to the interface along any field there.", "check_against_measurements": {"summary": "The valence offsets were compared with published measurements on 103 pairs, whatever face was measured, and the conduction offsets on 40, many of them derived from measured gaps. They were 0.91 and 0.93 eV off (root mean square). Half of the valence offsets were within 0.38 eV, but 19 missed by over 1 eV, and the worst by 3.9 eV. Sorted afterwards, those with a face that is said to be made neutral by a partly filled plane, or with a warning of a field, did no better than predicting no change, and those with a gap of over 6 eV were about 1.2 eV off. The work and the dipole are unchecked. About a fifth of the library was added after this comparison: most of its magnets, ordered alloys and semimetals, every crystal of over 24 atoms, and those with Pr, Nd or a noble gas.", "properties": {"valence offset": {"bar": "missed, with a mean error in a change of 0.92 eV, against a bar of 0.35 and 1.76 for predicting no change", "least_change_taken_as_resolved": "0.95 eV"}, "conduction offset": {"bar": "missed, with a mean error in a change of 0.70 eV, against a bar of 0.35 and 1.42 for predicting no change", "least_change_taken_as_resolved": "0.95 eV"}}}, "warnings": ["Ga₂AsP is a small ordered cell, which stands for a crystal whose mixed atoms are usually disordered. Its gap and band edges may differ from a random one's by a few tenths of an eV.", "Nothing tests whether the two crystals would react, or whether this interface could be grown. Other faces, endings or oxygen contents can give very different values."], "caution": "Some of these results are doubtful; see the notes after them.", "substrate": {"formula": "Ga2O3", "space_group": "C2/m", "lattice_lengths_A": [12.235, 3.04, 5.807], "face": "(100)", "cells_in_the_ending": 1, "outer_planes_before_relaxing": "GaO₂, Ga at 1.0 Å, O₂ at 2.1 Å", "hse06_gap_eV": 4.17, "r2scan_rvv10_gap_without_spin_orbit_coupling_eV": 2.97, "spin_orbit_coupling_included": true, "bare_ionisation_energy_eV": 8.14, "bare_electron_affinity_eV": 3.97}, "film": {"formula": "Ga2AsP", "space_group": "P-4m2", "lattice_lengths_A": [3.912, 3.912, 5.561], "face": "(100)", "cells_in_the_ending": 1, "outer_planes_before_relaxing": "GaP, GaAs at 2.0 Å", "note": "The lattice lengths are the unstrained crystal's, and the bare levels the strained film's.", "hse06_gap_eV": 1.76, "r2scan_rvv10_gap_without_spin_orbit_coupling_eV": 1.45, "spin_orbit_coupling_included": true, "bare_ionisation_energy_eV": 5.51, "bare_electron_affinity_eV": 3.75}, "fit": "3 cells of Ga₂AsP(100) on 4 of Ga₂O₃(100), with [001] along [001], in 70.6 Å² and 232 atoms; the film is strained by +4.4% and +3.6% in the plane and −1.8% along its normal", "values": {"valence_offset_eV": 2.96, "conduction_offset_eV": 0.55, "work_of_separation_J_per_m2": 0.62, "shortest_distance_across_A": 2.0, "interface_dipole_eV": 0.32, "alignment": "staggered (type II), with the lower conduction edge in Ga₂O₃ and the higher valence edge in Ga₂AsP"}, "standard_errors": {}, "definitions": {"valence_offset_eV": "The film's valence edge less the substrate's.", "conduction_offset_eV": "The film's conduction edge less the substrate's.", "work_of_separation_J_per_m2": "The energy to part the interface into two relaxed slabs, with the film still strained.", "shortest_distance_across_A": "The shortest distance between an atom of the substrate and one of the film.", "interface_dipole_eV": "How far joining raises the film's levels against the substrate's, from where a common vacuum level puts them."}, "search": ["the learned potential PET-MAD, with D3's dispersion, relaxed 32 placings of 2 pairs of endings, and has a work of separation of 0.61 J/m² for this one", "Ga₂O₃ ends, before relaxing and in one cell of its face, in GaO₂, Ga at 1.0 Å, O₂ at 2.1 Å", "Ga₂AsP ends, before relaxing and in one cell of its face, in GaP, GaAs at 2.0 Å", "Ga₂AsP's indices are on its ordered cell's axes, and its (100) is the (110) face of its parent zincblende"], "other_endings": ["in the same DFT with Ga₂AsP ending in GaAs, GaP at 2.0 Å, which ranks 0.23 J/m² behind: valence offset +2.55 eV, conduction offset +0.15 eV, dipole −0.08 eV and work of separation 0.39 J/m² (its joined cell's furthest atom, of O, moved 0.59 Å)"], "bonding": "shortest distance across 2.00 Å (Ga–O, the film's atom first); contacts within 1.17 times their covalent radii and 0.7 Å of both atoms' shortest: Ga–O 4.2 per nm² at 2.00–2.02 Å, P–Ga 2.8 per nm² at 2.38–2.39 Å", "structure": {"cell_A": [[0.0, 5.807, 0.0], [-12.159, 0.0, 0.0], [0.0, 0.0, 60.48]], "symbols": "O O Ga Ga O O Ga Ga O O O O Ga Ga O O Ga Ga O O O O Ga Ga O O Ga Ga O O O O Ga Ga O O Ga Ga O O O O Ga Ga O O Ga Ga O O O O Ga Ga O O Ga Ga O O O O Ga Ga O O Ga Ga O O O O Ga Ga O O Ga Ga O O O O Ga Ga O O Ga Ga O O O O Ga Ga O O Ga Ga O O O O Ga Ga O O Ga Ga O O O O Ga Ga O O Ga Ga O O O O Ga Ga O O Ga Ga O O O O Ga Ga O O Ga Ga O O O O Ga Ga O O Ga Ga O O O O Ga Ga O O Ga Ga O O Ga As Ga P Ga As Ga P Ga As Ga P Ga As Ga P Ga As Ga P Ga As Ga P Ga As Ga P Ga As Ga P Ga As Ga P Ga As Ga P Ga As Ga P Ga As Ga P Ga As Ga P Ga As Ga P Ga As Ga P Ga As Ga P Ga As Ga P Ga As Ga P", "substrate_atoms": 160, "positions_from_the_learned_potential_A": [[-7.6, 1.22, 7.59], [-7.6, 4.52, 7.6], [-9.12, 5.78, 7.86], [-7.6, 2.87, 8.46], [-9.12, 2.85, 9.52], [-9.12, 5.8, 9.75], [-7.6, 5.77, 10.77], [-6.08, 2.96, 11.47], [-7.6, 4.15, 11.61], [-7.6, 1.57, 11.68], [-9.12, 2.75, 13.5], [-6.08, 0.14, 13.58], [-7.6, 1.35, 13.66], [-9.12, 4.34, 14.47], [-7.6, 4.3, 15.51], [-7.6, 1.48, 15.6], [-9.12, 1.44, 16.63], [-7.6, 4.43, 17.44], [-9.12, 5.64, 17.52], [-9.12, 3.03, 17.61], [-7.6, 4.21, 19.44], [-7.6, 1.6, 19.53], [-9.12, 2.81, 19.61], [-7.6, 5.8, 20.41], [-9.12, 5.76, 21.45], [-9.12, 2.94, 21.54], [-7.6, 2.9, 22.58], [-6.08, 0.08, 23.38], [-7.6, 1.29, 23.46], [-7.6, 4.49, 23.55], [-9.06, 5.67, 25.39], [-6.08, 3.06, 25.63], [-7.59, 4.29, 25.57], [-9.05, 1.45, 26.35], [-7.61, 1.38, 27.57], [-7.62, 4.43, 27.59], [-9.2, 4.36, 28.53], [-7.64, 1.7, 29.51], [-9.26, 2.73, 29.4], [-9.52, 5.78, 29.69], [-4.56, 1.22, 7.59], [-4.56, 4.52, 7.6], [-6.08, 5.78, 7.86], [-4.56, 2.87, 8.46], [-6.08, 2.85, 9.52], [-6.08, 5.8, 9.75], [-4.56, 5.77, 10.77], [-3.04, 2.96, 11.47], [-4.56, 4.15, 11.61], [-4.56, 1.57, 11.68], [-6.08, 2.75, 13.5], [-3.04, 0.14, 13.58], [-4.56, 1.35, 13.66], [-6.08, 4.34, 14.47], [-4.56, 4.3, 15.51], [-4.56, 1.48, 15.6], [-6.08, 1.44, 16.63], [-4.56, 4.43, 17.44], [-6.08, 5.64, 17.52], [-6.08, 3.03, 17.61], [-4.56, 4.21, 19.44], [-4.56, 1.6, 19.53], [-6.08, 2.81, 19.61], [-4.56, 5.8, 20.41], [-6.08, 5.76, 21.45], [-6.08, 2.94, 21.54], [-4.56, 2.9, 22.58], [-3.04, 0.08, 23.38], [-4.56, 1.29, 23.46], [-4.56, 4.49, 23.55], [-6.08, 5.69, 25.46], [-3.11, 3.05, 25.46], [-4.57, 4.29, 25.57], [-6.08, 1.44, 26.51], [-4.54, 1.38, 27.55], [-4.53, 4.42, 27.57], [-6.07, 4.41, 28.57], [-4.52, 1.65, 29.5], [-6.07, 2.81, 29.5], [-6.02, 0.05, 29.74], [-1.52, 1.22, 7.59], [-1.52, 4.52, 7.6], [-3.04, 5.78, 7.86], [-1.52, 2.87, 8.46], [-3.04, 2.85, 9.52], [-3.04, 5.8, 9.75], [-1.52, 5.77, 10.77], [-0.0, 2.96, 11.47], [-1.52, 4.15, 11.61], [-1.52, 1.57, 11.68], [-3.04, 2.75, 13.5], [-0.0, 0.14, 13.58], [-1.52, 1.35, 13.66], [-3.04, 4.34, 14.47], [-1.52, 4.3, 15.51], [-1.52, 1.48, 15.6], [-3.04, 1.44, 16.63], [-1.52, 4.43, 17.44], [-3.04, 5.64, 17.52], [-3.04, 3.03, 17.61], [-1.52, 4.21, 19.44], [-1.52, 1.6, 19.53], [-3.04, 2.81, 19.61], [-1.52, 5.8, 20.41], [-3.04, 5.76, 21.45], [-3.04, 2.94, 21.54], [-1.52, 2.9, 22.58], [-0.0, 0.08, 23.38], [-1.52, 1.29, 23.46], [-1.52, 4.49, 23.55], [-3.1, 5.66, 25.38], [-12.15, 3.06, 25.4], [-1.54, 4.23, 25.48], [-3.12, 1.45, 26.33], [-1.54, 1.43, 27.23], [-1.56, 4.4, 27.37], [-2.96, 4.35, 28.53], [-1.43, 1.51, 29.1], [-2.91, 2.71, 29.38], [-2.63, 5.78, 29.69], [-10.64, 1.22, 7.59], [-10.64, 4.52, 7.6], [-0.0, 5.78, 7.86], [-10.64, 2.87, 8.46], [-0.0, 2.85, 9.52], [-0.0, 5.8, 9.75], [-10.64, 5.77, 10.77], [-9.12, 2.96, 11.47], [-10.64, 4.15, 11.61], [-10.64, 1.57, 11.68], [-12.16, 2.75, 13.5], [-9.12, 0.14, 13.58], [-10.64, 1.35, 13.66], [-12.16, 4.34, 14.47], [-10.64, 4.3, 15.51], [-10.64, 1.48, 15.6], [-12.16, 1.44, 16.63], [-10.64, 4.43, 17.44], [-12.16, 5.64, 17.52], [-12.16, 3.03, 17.61], [-10.64, 4.21, 19.44], [-10.64, 1.6, 19.53], [-12.16, 2.81, 19.61], [-10.64, 5.8, 20.41], [-12.16, 5.76, 21.45], [-12.16, 2.94, 21.54], [-10.64, 2.9, 22.58], [-9.12, 0.08, 23.38], [-10.64, 1.29, 23.46], [-10.64, 4.49, 23.55], [-12.15, 5.64, 25.35], [-9.05, 3.05, 25.48], [-10.62, 4.24, 25.49], [-12.15, 1.44, 26.23], [-10.62, 1.43, 27.26], [-10.6, 4.4, 27.37], [-0.0, 4.42, 28.32], [-10.75, 1.52, 29.15], [-0.02, 2.83, 29.22], [-0.01, 0.23, 29.16], [-8.07, 3.1, 52.19], [-6.04, 4.28, 52.89], [-6.04, 5.68, 50.85], [-8.07, 1.24, 50.74], [-8.07, 2.7, 48.81], [-6.04, 4.18, 48.86], [-6.05, 5.68, 46.91], [-8.07, 1.24, 46.91], [-8.07, 2.68, 44.99], [-6.04, 4.15, 44.99], [-6.05, 5.68, 43.07], [-8.07, 1.24, 43.07], [-8.07, 2.68, 41.15], [-6.04, 4.15, 41.15], [-6.05, 5.68, 39.23], [-8.07, 1.24, 39.23], [-8.07, 2.68, 37.31], [-6.04, 4.15, 37.31], [-6.04, 5.69, 35.38], [-8.08, 1.24, 35.42], [-8.06, 2.73, 33.57], [-6.04, 4.12, 33.49], [-6.03, 5.78, 31.72], [-7.99, 1.22, 31.81], [-12.12, 3.1, 52.19], [-10.09, 4.28, 52.89], [-10.09, 5.68, 50.85], [-12.12, 1.24, 50.74], [-12.12, 2.7, 48.81], [-10.09, 4.18, 48.86], [-10.1, 5.68, 46.91], [-12.12, 1.24, 46.91], [-12.12, 2.68, 44.99], [-10.1, 4.15, 44.99], [-10.1, 5.68, 43.07], [-12.12, 1.24, 43.07], [-12.12, 2.68, 41.15], [-10.1, 4.15, 41.15], [-10.1, 5.68, 39.23], [-12.12, 1.24, 39.23], [-12.12, 2.68, 37.31], [-10.1, 4.15, 37.31], [-10.11, 5.66, 35.35], [-12.12, 1.24, 35.42], [-12.12, 2.64, 33.48], [-10.09, 4.1, 33.41], [-10.01, 5.8, 31.62], [-12.1, 1.18, 31.7], [-4.02, 3.1, 52.19], [-1.99, 4.28, 52.89], [-1.98, 5.68, 50.85], [-4.01, 1.24, 50.74], [-4.01, 2.7, 48.81], [-1.99, 4.18, 48.86], [-1.99, 5.68, 46.91], [-4.02, 1.24, 46.91], [-4.02, 2.68, 44.99], [-1.99, 4.15, 44.99], [-1.99, 5.68, 43.07], [-4.02, 1.24, 43.07], [-4.02, 2.68, 41.15], [-1.99, 4.15, 41.15], [-1.99, 5.68, 39.23], [-4.02, 1.24, 39.23], [-4.02, 2.68, 37.31], [-1.99, 4.15, 37.31], [-1.97, 5.66, 35.34], [-4.01, 1.24, 35.43], [-4.02, 2.74, 33.57], [-1.98, 4.11, 33.4], [-2.08, 0.01, 31.61], [-4.09, 1.24, 31.82]], "relaxed_positions_A": [[-7.6, 1.22, 7.59], [-7.6, 4.52, 7.6], [-9.12, 5.78, 7.86], [-7.6, 2.87, 8.46], [-9.12, 2.85, 9.52], [-9.12, 5.8, 9.75], [-7.6, 5.77, 10.77], [-6.08, 2.96, 11.47], [-7.6, 4.15, 11.61], [-7.6, 1.57, 11.68], [-9.12, 2.75, 13.5], [-6.08, 0.14, 13.58], [-7.6, 1.35, 13.66], [-9.12, 4.34, 14.47], [-7.6, 4.3, 15.51], [-7.6, 1.48, 15.6], [-9.12, 1.44, 16.63], [-7.6, 4.43, 17.44], [-9.12, 5.64, 17.52], [-9.12, 3.03, 17.61], [-7.6, 4.21, 19.44], [-7.6, 1.6, 19.53], [-9.12, 2.81, 19.61], [-7.6, 5.8, 20.41], [-9.12, 5.76, 21.45], [-9.12, 2.94, 21.54], [-7.6, 2.9, 22.58], [-6.08, 0.08, 23.38], [-7.6, 1.29, 23.46], [-7.6, 4.49, 23.55], [-9.06, 5.67, 25.37], [-6.08, 3.06, 25.61], [-7.59, 4.29, 25.59], [-9.05, 1.45, 26.36], [-7.61, 1.39, 27.55], [-7.62, 4.43, 27.57], [-9.2, 4.36, 28.54], [-7.64, 1.69, 29.52], [-9.25, 2.72, 29.38], [-9.54, 5.77, 29.69], [-4.56, 1.22, 7.59], [-4.56, 4.52, 7.6], [-6.08, 5.78, 7.86], [-4.56, 2.87, 8.46], [-6.08, 2.85, 9.52], [-6.08, 5.8, 9.75], [-4.56, 5.77, 10.77], [-3.04, 2.96, 11.47], [-4.56, 4.15, 11.61], [-4.56, 1.57, 11.68], [-6.08, 2.75, 13.5], [-3.04, 0.14, 13.58], [-4.56, 1.35, 13.66], [-6.08, 4.34, 14.47], [-4.56, 4.3, 15.51], [-4.56, 1.48, 15.6], [-6.08, 1.44, 16.63], [-4.56, 4.43, 17.44], [-6.08, 5.64, 17.52], [-6.08, 3.03, 17.61], [-4.56, 4.21, 19.44], [-4.56, 1.6, 19.53], [-6.08, 2.81, 19.61], [-4.56, 5.8, 20.41], [-6.08, 5.76, 21.45], [-6.08, 2.94, 21.54], [-4.56, 2.9, 22.58], [-3.04, 0.08, 23.38], [-4.56, 1.29, 23.46], [-4.56, 4.49, 23.55], [-6.08, 5.69, 25.44], [-3.1, 3.05, 25.44], [-4.57, 4.29, 25.59], [-6.08, 1.45, 26.51], [-4.54, 1.38, 27.54], [-4.53, 4.42, 27.56], [-6.07, 4.42, 28.57], [-4.53, 1.66, 29.51], [-6.07, 2.81, 29.47], [-6.03, 0.06, 29.73], [-1.52, 1.22, 7.59], [-1.52, 4.52, 7.6], [-3.04, 5.78, 7.86], [-1.52, 2.87, 8.46], [-3.04, 2.85, 9.52], [-3.04, 5.8, 9.75], [-1.52, 5.77, 10.77], [-0.0, 2.96, 11.47], [-1.52, 4.15, 11.61], [-1.52, 1.57, 11.68], [-3.04, 2.75, 13.5], [0.0, 0.14, 13.58], [-1.52, 1.35, 13.66], [-3.04, 4.34, 14.47], [-1.52, 4.3, 15.51], [-1.52, 1.48, 15.6], [-3.04, 1.44, 16.63], [-1.52, 4.43, 17.44], [-3.04, 5.64, 17.52], [-3.04, 3.03, 17.61], [-1.52, 4.21, 19.44], [-1.52, 1.6, 19.53], [-3.04, 2.81, 19.61], [-1.52, 5.8, 20.41], [-3.04, 5.76, 21.45], [-3.04, 2.94, 21.54], [-1.52, 2.9, 22.58], [0.0, 0.08, 23.38], [-1.52, 1.29, 23.46], [-1.52, 4.49, 23.55], [-3.09, 5.67, 25.36], [-12.16, 3.05, 25.38], [-1.54, 4.23, 25.49], [-3.12, 1.45, 26.33], [-1.54, 1.43, 27.23], [-1.56, 4.39, 27.36], [-2.96, 4.35, 28.53], [-1.43, 1.51, 29.11], [-2.92, 2.7, 29.36], [-2.61, 5.76, 29.68], [-10.64, 1.22, 7.59], [-10.64, 4.52, 7.6], [-0.0, 5.78, 7.86], [-10.64, 2.87, 8.46], [-0.0, 2.85, 9.52], [-0.0, 5.8, 9.75], [-10.64, 5.77, 10.77], [-9.12, 2.96, 11.47], [-10.64, 4.15, 11.61], [-10.64, 1.57, 11.68], [-12.16, 2.75, 13.5], [-9.12, 0.14, 13.58], [-10.64, 1.35, 13.66], [-12.16, 4.34, 14.47], [-10.64, 4.3, 15.51], [-10.64, 1.48, 15.6], [-12.16, 1.44, 16.63], [-10.64, 4.43, 17.44], [-12.16, 5.64, 17.52], [-12.16, 3.03, 17.61], [-10.64, 4.21, 19.44], [-10.64, 1.6, 19.53], [-12.16, 2.81, 19.61], [-10.64, 5.8, 20.41], [-12.16, 5.76, 21.45], [-12.16, 2.94, 21.54], [-10.64, 2.9, 22.58], [-9.12, 0.08, 23.38], [-10.64, 1.29, 23.46], [-10.64, 4.49, 23.55], [-12.15, 5.64, 25.34], [-9.05, 3.05, 25.45], [-10.62, 4.23, 25.5], [-12.15, 1.44, 26.25], [-10.62, 1.44, 27.26], [-10.6, 4.4, 27.36], [-0.0, 4.41, 28.32], [-10.75, 1.51, 29.16], [-0.02, 2.82, 29.2], [-0.01, 0.23, 29.12], [-8.06, 3.1, 52.2], [-6.04, 4.28, 52.9], [-6.03, 5.68, 50.86], [-8.06, 1.24, 50.75], [-8.06, 2.7, 48.82], [-6.04, 4.18, 48.87], [-6.04, 5.68, 46.92], [-8.07, 1.25, 46.92], [-8.07, 2.68, 45.0], [-6.04, 4.15, 45.0], [-6.04, 5.68, 43.08], [-8.07, 1.25, 43.08], [-8.07, 2.68, 41.16], [-6.04, 4.15, 41.16], [-6.04, 5.68, 39.24], [-8.07, 1.25, 39.24], [-8.07, 2.68, 37.32], [-6.04, 4.15, 37.32], [-6.04, 5.7, 35.4], [-8.08, 1.23, 35.43], [-8.06, 2.73, 33.59], [-6.04, 4.11, 33.5], [-6.04, 5.76, 31.75], [-7.99, 1.22, 31.82], [-12.12, 3.1, 52.2], [-10.09, 4.28, 52.9], [-10.09, 5.68, 50.86], [-12.11, 1.24, 50.75], [-12.11, 2.7, 48.82], [-10.09, 4.18, 48.87], [-10.09, 5.68, 46.92], [-12.12, 1.25, 46.92], [-12.12, 2.68, 45.0], [-10.09, 4.15, 45.0], [-10.09, 5.68, 43.08], [-12.12, 1.25, 43.08], [-12.12, 2.68, 41.16], [-10.09, 4.15, 41.16], [-10.09, 5.68, 39.24], [-12.12, 1.25, 39.24], [-12.12, 2.68, 37.32], [-10.09, 4.15, 37.32], [-10.11, 5.66, 35.36], [-12.12, 1.25, 35.43], [-12.12, 2.63, 33.48], [-10.09, 4.1, 33.41], [-10.02, 5.79, 31.64], [-12.11, 1.17, 31.69], [-4.01, 3.1, 52.2], [-1.98, 4.28, 52.9], [-1.98, 5.68, 50.86], [-4.01, 1.24, 50.75], [-4.01, 2.7, 48.82], [-1.98, 4.18, 48.87], [-1.99, 5.68, 46.92], [-4.01, 1.25, 46.92], [-4.01, 2.68, 45.0], [-1.99, 4.15, 45.0], [-1.99, 5.68, 43.08], [-4.01, 1.25, 43.08], [-4.01, 2.68, 41.16], [-1.99, 4.15, 41.16], [-1.99, 5.68, 39.24], [-4.01, 1.25, 39.24], [-4.01, 2.68, 37.32], [-1.99, 4.15, 37.32], [-1.97, 5.66, 35.36], [-4.0, 1.23, 35.43], [-4.02, 2.74, 33.59], [-1.98, 4.11, 33.4], [-2.08, 0.0, 31.63], [-4.1, 1.23, 31.82]], "largest_force_eV_per_A": 0.05}, "notes_on_the_results": {"known_limit": "Under Ga₂AsP(100), the ordered cell's planes have unlike shares of its two mixed elements, where a random alloy's are alike. So the bare levels and the values there belong to that ordering and ending, and needn't be the alloy's. Our DFT code often warns that a k-mesh, which is shifted off Γ, lacks the crystal's symmetry. For 107 bulk crystals with that warning, the HSE06 gaps were within 0.1 eV of VASP's. Its effect on the slabs is untested."}, "run_times": ["structure search with the learned potential PET-MAD and D3 (232 atoms): 379 s on 16 vCPUs (Intel Xeon).", "r²SCAN+rVV10 potentials and edges of a bulk crystal in our DFT code, 2 runs (4 to 10 atoms): 6 to 7 s each on 16 vCPUs (AMD EPYC, Intel Xeon).", "HSE06 band edges of a bulk crystal in our DFT code, 2 runs (4 to 10 atoms): 6 to 10 s each on 16 vCPUs (AMD EPYC).", "r²SCAN+rVV10 relaxation of a slab in our DFT code, 5 runs (72 to 232 atoms): 111 to 1,795 s each on 16 vCPUs (AMD EPYC, Intel Xeon).", "r²SCAN+rVV10 single point of a slab in our DFT code, 5 runs (72 to 232 atoms): 51 to 648 s each on 16 vCPUs (AMD EPYC, Intel Xeon)."]}